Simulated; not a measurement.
{"formula": "Cs4GaBr7", "space_group": "C2", "property": "effective masses", "method": {"name": "r²SCAN+rVV10 without spin–orbit coupling or phonons, as the bare bands' conductivity masses, averaged over each edge's carriers at 300 K", "program": "The DFT code and BoltzTraP2 26.3.1", "known_error": "We have no test on bands as narrow as its holes', whose masses depend strongly on the functional, and whose real carriers often hop as small polarons, while in our tests the electrons' masses of 12 semiconductors were 8% off HSE06's."}, "notes": ["A carrier's mass is the harmonic mean over directions.", "The distance to the next band is the least at one k-point, among the states within 0.1 eV of the edge.", "A density-of-states mass gives the effective density of states at 300 K, and can lie under the conductivity mass where a band isn't parabolic.", "Values are capped at 50 mₑ. A heavier mass is only rough, and the interpolation's noise can make it far too light.", "Coordinates of k are in the reciprocal axes of the conventional cell.", "The remaining notes are on the crystal's structure and ground state.", "The gap of a halide in r²SCAN+rVV10 is typically 25 to 35% too narrow, by our tests."], "caution": "Some of these results are doubtful; see the notes after them.", "structure": {"cell": {"a": 15.051, "b": 7.145, "c": 10.45, "beta": 119.95}, "sites": [["Cs", "4c", 0.1328, 0.0078, 0.8249], ["Cs", "4c", 0.148, 0.5, 0.5171], ["Ga", "2a", 0, 0.4866, 0], ["Br", "2a", 0, 0.8128, 0], ["Br", "4c", 0.0966, 0.5018, 0.8324], ["Br", "4c", 0.122, 0.9979, 0.4782], ["Br", "4c", 0.1345, 0.3057, 0.1766]], "relaxed_in": "r²SCAN+rVV10", "starting_structure": "a guess, made by putting other elements into a known structure and scaling its cell"}, "values": {"electron_mass_mₑ": 1.7, "electron_masses_by_direction_mₑ": {"at 5° from a": 1.1, "along b": 2.0, "at 5° from the normal to the ab plane": 2.4}, "electron_density_of_states_mass_mₑ": 1.4, "effective_density_of_conduction_states_at_300_K_per_cm3": 4e+19, "conduction_bottom_at": "Γ", "distance_to_the_next_conduction_band_eV": 1.77, "hole_mass_mₑ": 30, "hole_masses_by_direction_mₑ": {"along a": 15, "normal to the ab plane": 48, "along b": "over 50"}, "hole_density_of_states_mass_mₑ": 16, "effective_density_of_valence_states_at_300_K_per_cm3": 1.5e+21, "valence_top_at": "zone-boundary point k = (1, 0, 0)", "distance_to_the_next_valence_band_eV": 0.13}, "ground_state": {"method": "r²SCAN+rVV10", "program": "dft", "energy_above_hull_meV_per_atom": 84, "magnetic_order": "none"}, "notes_on_the_results": {"notes": ["Holes, whose edge lies at the zone-boundary point k = (1, 0, 0): 14.6 mₑ along a, 48.3 normal to the ab plane and 100 along b, with a harmonic mean of 30.2. Their density-of-states mass, with all bands and valleys, is 15.6 mₑ. At the edge's own wavevector, the next band lies 0.18 eV lower. Among the states within 0.1 eV of the edge, that vertical distance falls to about 0.13 eV.", "With spin–orbit coupling the valence top is at Γ, so the holes' masses may differ from these."]}, "run_times": {"this_property": ["r²SCAN+rVV10 single point with band energies, 5 runs (12 atoms, 24 k-points): from 6 s (bands at 36 k-points) to 48 s (bands at 320 k-points) on 16 vCPUs, summing to 95 s.", "r²SCAN+rVV10 single point with band energies (12 atoms, 24 k-points, bands at 1 k-point): 15 s on 4 vCPUs (Intel Xeon).", "BoltzTraP2, band interpolation and Boltzmann transport (12 atoms, 6 bands, 256 irreducible k-points): 3 s on 4 vCPUs (AMD EPYC).", "Together these used 27 vCPU-minutes."]}}